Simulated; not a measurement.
{"series": "Wet etching by H₃O⁺ (hydrolysis), with 3 further water molecules: Si–Si bonds of a centre with F in cages cut from silicon", "what_changes": "the site", "about": "These values are gathered from the members' own records, and the series may have further members that aren't given here. A pair of members is compared in the methods that have both. The methods disagree on it if two put it in opposite orders, each by more than any stated margin, and it's otherwise too close to tell if one is within that margin. Signs are counted likewise. A percentage is null where the mean size is within the margin. Agreement between methods doesn't show that they're right.", "quantities": [{"quantity": "the free-energy barrier at 25 °C, in kJ/mol, as the largest rise from the separate reactants, their complex or an intermediate", "methods_and_checks": ["Each cluster is a free molecule, whose name gives the bond that breaks after a dash, or as atoms 1 and 2 of its SMILES, and one step's rate isn't a film's etch rate. The functionals' values are def2-TZVPD single points by PySCF 2.15.1, in SMD water unless another continuum is named, on B3LYP-D4's structures, which a learned potential proposed, and with B3LYP-D4's vibrations. Any CCSD(T) is Psi4 1.11's DLPNO, with MP2's correction to the basis limit and ωB97M-V's solvation. The separate reactants are the cluster alone, and the etchant with its waters, each at 1 mol/L but for water, which is pure. Every method's barrier is along the path whose top is the lowest found by ωB97M-V, though it may start from a minimum beside that path, and every method's highest free energy is on that same path, which needn't be the lowest by the other methods. These calculations missed their check against measurements. ωB97M-V's barriers are 13 kJ/mol (17%) off on average for molecules in water, and order 49 of 53 clearly different pairs rightly, but its differences are about as far off as the measured ones are large. Against films' etch rates it's 27 kJ/mol (30%) off for Si, Ge and their compounds, and 44 (54%) too low for metals' oxides. It orders only 24 of 35 clear pairs of films rightly, and wrongly makes nitride faster than silica in dilute HF, and Ge slower than Si in H₂O₂.", "H₃O⁺ has to stay beside the bond, and one of its own few waters attacks, so its barrier is probably higher than in a bath. ", "Water's own path also runs in such a bath, so a barrier above water's doesn't mean that this etchant slows the step."], "members": [{"member": "SiF–Si at a corner of a ten-atom cage cut from silicon and capped with H, as on a (111) face", "note": "Associative. Its record lists a doubt.", "PBE0-D3(BJ)": 165.9, "r²SCAN-D4": 162.3, "LC-ωPBE-D3(BJ)": 185.9, "ωB97M-V in C-PCM": 193.2}, {"member": "SiF₂–Si on an edge of a ten-atom cage cut from silicon and capped with H, as on a (100) face", "note": "Associative. Its record lists a doubt.", "PBE0-D3(BJ)": 136.7, "r²SCAN-D4": 133.7, "LC-ωPBE-D3(BJ)": 154.8, "ωB97M-V in C-PCM": 164.9}]}, {"quantity": "the path's highest free energy above the separate reactants at 25 °C, in kJ/mol", "methods_and_checks": ["Each cluster is a free molecule, whose name gives the bond that breaks after a dash, or as atoms 1 and 2 of its SMILES, and one step's rate isn't a film's etch rate. The functionals' values are def2-TZVPD single points by PySCF 2.15.1, in SMD water unless another continuum is named, on B3LYP-D4's structures, which a learned potential proposed, and with B3LYP-D4's vibrations. Any CCSD(T) is Psi4 1.11's DLPNO, with MP2's correction to the basis limit and ωB97M-V's solvation. The separate reactants are the cluster alone, and the etchant with its waters, each at 1 mol/L but for water, which is pure. Every method's barrier is along the path whose top is the lowest found by ωB97M-V, though it may start from a minimum beside that path, and every method's highest free energy is on that same path, which needn't be the lowest by the other methods. These calculations missed their check against measurements. ωB97M-V's barriers are 13 kJ/mol (17%) off on average for molecules in water, and order 49 of 53 clearly different pairs rightly, but its differences are about as far off as the measured ones are large. Against films' etch rates it's 27 kJ/mol (30%) off for Si, Ge and their compounds, and 44 (54%) too low for metals' oxides. It orders only 24 of 35 clear pairs of films rightly, and wrongly makes nitride faster than silica in dilute HF, and Ge slower than Si in H₂O₂.", "H₃O⁺ has to stay beside the bond, and one of its own few waters attacks, so its barrier is probably higher than in a bath. ", "Water's own path also runs in such a bath, so a barrier above water's doesn't mean that this etchant slows the step."], "members": [{"member": "SiF–Si at a corner of a ten-atom cage cut from silicon and capped with H, as on a (111) face", "PBE0-D3(BJ)": 165.9, "r²SCAN-D4": 162.3, "LC-ωPBE-D3(BJ)": 185.9, "ωB97M-V in C-PCM": 193.2}, {"member": "SiF₂–Si on an edge of a ten-atom cage cut from silicon and capped with H, as on a (100) face", "PBE0-D3(BJ)": 136.7, "r²SCAN-D4": 133.7, "LC-ωPBE-D3(BJ)": 154.8, "ωB97M-V in C-PCM": 164.9}]}]}